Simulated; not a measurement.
{"series": "Adsorption of the compounds MCl5 on fluorinated monoclinic HfO₂(001), with 7.6 bridging F per nm²", "what_changes": "the central atom M", "about": "These values are gathered from the members' own records, and the series may have further members that aren't given here. A pair of members is compared in the methods that have both. The methods disagree on it if two put it in opposite orders, each by more than any stated margin, and it's otherwise too close to tell if one is within that margin. Signs are counted likewise. A percentage is null where the mean size is within the margin. Agreement between methods doesn't show that they're right.", "quantities": [{"quantity": "adsorption energy, in eV", "methods_and_checks": ["Plane-wave PAW DFT, with one adsorbate in a periodic slab's cell. A learned potential proposed the poses, r²SCAN+rVV10 relaxed the best, and the other functionals took its lowest structure, which they relaxed again on metals and left as it was elsewhere, so another form may be lower in them. Each value is for the lowest structure found in which the adsorbate stays whole, counted from the clean slab and the free adsorbate, and is negative for binding. A member that reacted in every start, or in effect in its lowest structure, is missing. Reactions weren't searched for and no barrier was calculated, so a member with no remark on a lower product may be only metastable too. Members can also differ in their cell, as each one's coverage shows, and unlike surfaces in their slab's thickness and in how fully they're ended."], "members": [{"member": "MoCl5", "note": "0.9 per nm²; Mo bonded to the surface's O at 1.94 Å; counted from a metastable form of the clean slab; its class is unchecked against measurements", "r²SCAN+rVV10": -1.78, "rev-vdW-DF2": -1.32, "RPBE-D3": -0.92, "HSE06-D3": -1.88, "ωB97M-V": -1.99}, {"member": "TaCl5", "note": "0.9 per nm²; Ta bonded to the surface's O at 1.94 Å; counted from a metastable form of the clean slab; its class is unchecked against measurements", "r²SCAN+rVV10": -1.86, "rev-vdW-DF2": -1.4, "RPBE-D3": -1.07, "HSE06-D3": -2.07, "ωB97M-V": -2.05}, {"member": "WCl5", "note": "0.9 per nm²; W bonded to the surface's O at 1.89 Å; counted from a metastable form of the clean slab; its class is unchecked against measurements", "r²SCAN+rVV10": -1.86, "rev-vdW-DF2": -1.37, "RPBE-D3": -1.03, "HSE06-D3": -2.03, "ωB97M-V": -2.06}], "agreement": {"margin": 0.05, "all methods": {"on_each_member's_sign": {"agree": 3, "disagree": 0}, "on_each_pair's_order": {"agree": 1, "disagree": 0, "too_close_to_tell": 2}}, "rev-vdW-DF2 against r²SCAN+rVV10": {"on_each_member's_sign": {"agree": 3, "disagree": 0}, "on_each_pair's_order": {"agree": 1, "disagree": 0, "too_close_to_tell": 2}, "mean_difference": 0.47, "mean_absolute_difference_as_percent_of_the_mean_size": 25.6, "mean_absolute_difference_in_changes_between_members_as_percent_of_their_mean_size": 37.5}, "RPBE-D3 against r²SCAN+rVV10": {"on_each_member's_sign": {"agree": 3, "disagree": 0}, "on_each_pair's_order": {"agree": 2, "disagree": 0, "too_close_to_tell": 1}, "mean_difference": 0.827, "mean_absolute_difference_as_percent_of_the_mean_size": 45.1, "mean_absolute_difference_in_changes_between_members_as_percent_of_their_mean_size": 87.5}, "HSE06-D3 against r²SCAN+rVV10": {"on_each_member's_sign": {"agree": 3, "disagree": 0}, "on_each_pair's_order": {"agree": 2, "disagree": 0, "too_close_to_tell": 1}, "mean_difference": -0.16, "mean_absolute_difference_as_percent_of_the_mean_size": 8.7, "mean_absolute_difference_in_changes_between_members_as_percent_of_their_mean_size": 137.5}, "ωB97M-V against r²SCAN+rVV10": {"on_each_member's_sign": {"agree": 3, "disagree": 0}, "on_each_pair's_order": {"agree": 2, "disagree": 0, "too_close_to_tell": 1}, "mean_difference": -0.2, "mean_absolute_difference_as_percent_of_the_mean_size": 10.9, "mean_absolute_difference_in_changes_between_members_as_percent_of_their_mean_size": 25.0}}}]}